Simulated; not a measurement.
{"material": "I4/mmm MoSi₂(101) on Ia-3 Y₂O₃(110)", "family": "metals on semiconductors and insulators", "design": {"substrate": "Y2O3", "film": "MoSi2", "fit": 1}, "method": "One abrupt interface between two stoichiometric slabs in vacuum, at 0 K, with the film strained to the substrate. Indices are on the axes of each space group's standard setting. Each crystal was relaxed beforehand in r²SCAN+rVV10 in VASP. The learned potential PET-MAD ranked its faces and endings, and with D3 chose the arrangement, and but for magnetic metals and some other magnets set the film's thinning and inner displacements and each slab's far face, which DFT holds as they are. r²SCAN+rVV10 in our DFT code (PAW, 480 eV, dipole correction) relaxed up to 6 Å on each side of the interface, and the same atoms of each slab alone, for up to three pairs of endings. The values are those of the pair with the highest work of separation less the cost of its two cuts, which is the potential's less what the bare slabs gain in DFT. Band edges are those of the unstrained bulk crystals in HSE06, plus any spin–orbit shift from r²SCAN in VASP, lined up by the atoms' potentials in each slab's middle, and followed to the interface along any field there.", "check_against_measurements": {"summary": "The barriers were compared with published measurements on 249 pairs, whatever face was measured and with a pair's two barriers related by its measured gap, and were 0.45 eV off for electrons and 0.53 for holes (root mean square), with the largest misses on wide gaps. Their differences between two substrates under one metal beat predicting none, though for electrons only narrowly without the gaps of over 5 eV, but those between two metals on one substrate didn't: they were 0.44 eV off against 0.38, though 70% of those measured at 0.2 eV or more had the right sign. The works were compared with those of 62 pairs, mostly from liquid drops on ceramics or glass and then raised by 28% (the median by which the solid metals' calculated surface energies exceed their liquids' measured surface tensions), and were 0.76 J/m² too high on average, most of all on nitrides, SiC and diamond, and their differences were worse than predicting none (1.04 against 0.54 J/m²). The dipole is unchecked. Where two metals' barriers were calculated to differ by 0.65 eV or more, the measured difference was typically a third of that, so a ranking of metals is the calculation's, and may not hold in real contacts. The 25 electron barriers that were calculated at 0.6 eV or less, with 1.5 eV or more for holes, were 0.5 eV too low on average. About a fifth of the library was added after this comparison: most of its magnets, ordered alloys and semimetals, every crystal of over 24 atoms, and those with Pr, Nd or a noble gas. Eleven electron barriers with those metals, seven of them Cr's, were then 0.77 eV off, or 0.43 without Cr on BN, which was 2.2 eV too low. Three more were stopped unfinished.", "properties": {"electron barrier": {"bar": "missed, with an error in a change of substrate of 0.63 eV, against a bar of 0.40 and 1.31 for predicting no change", "least_change_taken_as_resolved": "0.65 eV"}, "hole barrier": {"bar": "missed, with an error in a change of substrate of 0.80 eV, against a bar of 0.40 and 1.71 for predicting no change", "least_change_taken_as_resolved": "0.8 eV"}}, "failed": {"a barrier's change between two metals on one substrate": "an error of 0.44 eV, against a bar of 0.40 and 0.38 for predicting no change", "work of separation": "an error in a change of 1.04 J/m², against a bar of 0.45 and 0.54 for predicting no change"}}, "known_limit": "Against measurements of liquid metals on crystals with a gap, this method's works of separation did worse than predicting no change. They are those of ideal, clean faces, and can be many times the measured ones, above all on diamond, SiC and nitrides.", "warnings": ["Only those faces of Y₂O₃ that have small cells were tried, so it may have one of lower energy.", "Nothing tests how far the two crystals would react in time, or whether this interface could be grown. Other faces, endings or oxygen contents can give very different values."], "substrate": {"formula": "Y2O3", "space_group": "Ia-3", "lattice_lengths_A": [10.585, 10.585, 10.585], "face": "(110)", "cells_in_the_ending": 1, "outer_planes_before_relaxing": "Y₃O₃, YO₃ at 0.4 Å, YO₃ at 1.9 Å, Y₃O₂ at 2.2 Å", "on_the_relaxed_bare_face": "each element's outermost atom lies at a depth of 0.0 Å for O and 0.1 Å for Y", "hse06_gap_eV": 5.68, "r2scan_rvv10_gap_without_spin_orbit_coupling_eV": 4.61, "spin_orbit_coupling_included": true, "bare_ionisation_energy_eV": 5.92, "bare_electron_affinity_eV": 0.25}, "film": {"formula": "MoSi2", "space_group": "I4/mmm", "lattice_lengths_A": [3.198, 3.198, 7.817], "face": "(101)", "cells_in_the_ending": 1, "outer_planes_before_relaxing": "Si, Mo at 1.0 Å, Si at 2.0 Å, Si at 3.0 Å", "on_the_relaxed_bare_face": "each element's outermost atom lies at a depth of 0.0 Å for Si and 1.0 Å for Mo", "note": "The lattice lengths are the unstrained crystal's, and the bare levels the strained film's.", "bare_work_function_eV": 5.09}, "fit": "6 cells of MoSi₂(101) on 1 of Y₂O₃(110), with [11-1] along [1-1-1], in 79.2 Å² and 172 atoms; the film is strained by +2.3% and −4.5% in the plane and +0.9% along its normal", "values": {"electron_barrier_eV": 1.8, "hole_barrier_eV": 3.88, "work_of_separation_J_per_m2": 1.34, "shortest_distance_across_A": 1.72, "interface_dipole_eV": 3.05}, "standard_errors": {}, "definitions": {"electron_barrier_eV": "The substrate's conduction edge less the Fermi level.", "hole_barrier_eV": "The Fermi level less the substrate's valence edge.", "work_of_separation_J_per_m2": "The energy to part the interface into two relaxed slabs, with the film still strained.", "shortest_distance_across_A": "The shortest distance between an atom of the substrate and one of the film.", "interface_dipole_eV": "How far joining raises the film's levels against the substrate's, from where a common vacuum level puts them."}, "search": ["the learned potential PET-MAD, with D3's dispersion, relaxed 64 placings of 2 pairs of endings, and has a work of separation of 1.51 J/m² for this one", "Y₂O₃ ends, before relaxing and in one cell of its face, in Y₃O₃, YO₃ at 0.4 Å, YO₃ at 1.9 Å, Y₃O₂ at 2.2 Å", "MoSi₂ ends, before relaxing and in one cell of its face, in Si, Mo at 1.0 Å, Si at 2.0 Å, Si at 3.0 Å"], "other_endings": ["in the same DFT with Y₂O₃ ending in YO₃, Y₃O₂ at 0.4 Å, O at 0.6 Å, Y₃O₃ at 2.1 Å, which ranks 0.16 J/m² behind: electron barrier 1.68 eV, hole barrier 4.00 eV, dipole +2.99 eV and work of separation 1.18 J/m², with a bare ionisation energy of 6.10 eV for Y₂O₃ and Si–O nearest across (its joined cell's furthest atom, of Si, moved 0.51 Å)"], "bonding": "shortest distance across 1.72 Å (Si–O, the film's atom first); contacts within 1.17 times their covalent radii and 0.7 Å of both atoms' shortest: Si–O 3.8 per nm² at 1.72–1.77 Å, Si–Y 3.8 per nm² at 2.72–3.29 Å, Mo–Y 2.5 per nm² at 3.24–3.42 Å", "structure": {"cell_A": [[9.167, 0.0, 0.0], [-3.056, 8.643, 0.0], [0.0, 0.0, 43.2]], "symbols": "O Y O O Y Y O O Y O Y O O O Y Y O O O Y O Y O O Y Y O O Y O Y O O O Y Y O O O Y O Y O O Y Y O O Y O Y O O O Y Y O O O Y O Y O O Y Y O O Y O Y O O O Y Y O O O Y O Y O O Y Y O O Y O Y O O O Y Y O O O Y Si Mo Si Si Mo Si Si Mo Si Si Mo Si Si Mo Si Si Mo Si Si Mo Si Si Mo Si Si Mo Si Si Mo Si Si Mo Si Si Mo Si Si Mo Si Si Mo Si Si Mo Si Si Mo Si Si Mo Si Si Mo Si Si Mo Si Si Mo Si Si Mo Si Si Mo Si Si Mo Si Si Mo Si", "substrate_atoms": 100, "positions_from_the_learned_potential_A": [[0.86, 4.26, 6.55], [4.31, 0.22, 6.74], [3.83, 2.34, 6.61], [6.65, 5.92, 6.77], [1.54, 2.23, 6.92], [4.61, 6.53, 6.94], [2.45, 6.98, 6.81], [-0.66, 1.96, 7.12], [-1.24, 4.17, 7.09], [2.27, 0.02, 7.16], [1.72, 5.35, 8.26], [5.25, 7.83, 8.49], [5.25, 0.82, 8.56], [4.04, 5.23, 8.53], [4.41, 3.0, 8.65], [-1.72, 7.27, 8.57], [6.6, 3.38, 8.79], [2.09, 3.11, 8.83], [-0.47, 5.4, 8.79], [7.48, 1.26, 8.89], [-0.73, 8.54, 10.2], [4.38, 6.63, 10.32], [2.06, 6.44, 10.28], [-0.46, 2.31, 10.47], [-1.51, 4.33, 10.54], [4.58, 0.0, 10.56], [6.59, 6.34, 10.61], [4.05, 2.21, 10.77], [1.74, 2.03, 10.77], [6.85, 0.08, 10.87], [-1.33, 7.42, 12.16], [6.58, 3.24, 12.24], [4.05, 5.59, 12.25], [-0.47, 5.26, 12.32], [1.73, 5.68, 12.41], [7.84, 1.36, 12.41], [2.06, 3.47, 12.49], [0.86, 7.84, 12.56], [0.86, 0.81, 12.57], [4.38, 3.38, 12.65], [3.92, 8.64, 13.96], [7.44, 4.46, 14.04], [-2.33, 6.71, 14.04], [3.78, 1.84, 14.2], [4.58, 6.48, 14.28], [1.53, 2.16, 14.28], [-0.73, 2.48, 14.36], [2.33, 6.25, 14.52], [1.73, 8.5, 14.52], [5.25, 4.33, 14.6], [7.84, 0.94, 15.91], [2.19, 3.52, 15.99], [-0.86, 5.12, 15.99], [0.99, 0.85, 16.07], [-1.73, 7.28, 16.15], [4.38, 2.96, 16.15], [0.47, 7.7, 16.23], [5.12, 7.38, 16.3], [5.64, 1.08, 16.31], [1.33, 5.54, 16.39], [5.38, 4.23, 17.7], [1.33, 2.3, 17.78], [8.17, 2.12, 17.78], [2.58, 6.62, 17.94], [4.58, 0.0, 18.02], [-1.53, 4.32, 18.02], [3.53, 2.02, 18.1], [-2.06, 6.52, 18.26], [4.78, 6.34, 18.26], [0.73, 4.41, 18.34], [4.74, 3.11, 19.65], [0.47, 7.55, 19.73], [1.0, 1.27, 19.78], [5.64, 0.95, 19.8], [7.82, 1.33, 19.85], [1.73, 5.69, 19.88], [5.17, 7.78, 19.95], [6.96, 3.56, 20.1], [3.89, 5.13, 20.0], [-1.71, 7.7, 20.13], [0.81, 4.41, 21.62], [4.38, 0.14, 21.5], [3.67, 2.37, 21.51], [-2.15, 6.17, 21.81], [1.5, 2.16, 21.77], [4.66, 6.44, 21.75], [2.41, 6.84, 21.82], [8.42, 2.0, 21.94], [-1.37, 4.15, 22.02], [2.19, 0.04, 22.16], [1.99, 5.32, 23.34], [5.39, 7.93, 23.17], [5.38, 0.94, 23.21], [4.08, 4.85, 23.09], [4.33, 2.82, 23.7], [-1.75, 7.43, 23.69], [6.65, 3.38, 23.93], [1.94, 3.06, 23.95], [0.08, 6.1, 24.36], [7.41, 1.09, 23.62], [-0.41, 5.75, 36.65], [1.92, 6.57, 35.69], [0.71, 4.52, 34.8], [3.03, 5.34, 33.8], [0.79, 6.17, 32.78], [-0.43, 4.12, 31.8], [1.86, 4.92, 30.79], [-0.38, 5.75, 29.83], [1.95, 6.56, 28.79], [0.7, 4.5, 27.74], [2.04, 8.25, 26.95], [0.79, 6.25, 25.9], [4.17, 5.75, 36.65], [6.51, 6.57, 35.69], [5.29, 4.52, 34.8], [-1.55, 5.34, 33.8], [5.38, 6.17, 32.78], [4.15, 4.12, 31.8], [6.45, 4.92, 30.81], [4.19, 5.74, 29.83], [6.54, 6.57, 28.84], [5.29, 4.49, 27.78], [-2.54, 8.21, 26.95], [5.37, 6.15, 25.93], [0.61, 2.87, 36.65], [2.94, 3.69, 35.69], [1.73, 1.64, 34.8], [4.05, 2.46, 33.8], [1.81, 3.29, 32.78], [0.59, 1.24, 31.8], [2.87, 2.05, 30.8], [0.63, 2.88, 29.82], [2.96, 3.7, 28.77], [1.74, 1.63, 27.81], [3.03, 5.33, 26.85], [1.84, 3.14, 25.68], [5.19, 2.87, 36.65], [7.52, 3.69, 35.69], [6.31, 1.64, 34.8], [-0.53, 2.46, 33.8], [6.4, 3.29, 32.78], [5.17, 1.24, 31.8], [7.46, 2.05, 30.8], [5.21, 2.88, 29.83], [7.57, 3.71, 28.79], [6.28, 1.73, 27.82], [-1.57, 5.37, 26.95], [6.58, 3.41, 25.68], [-1.43, 8.63, 36.65], [3.96, 0.81, 35.69], [-0.31, 7.4, 34.8], [2.01, 8.22, 33.8], [2.83, 0.41, 32.78], [-1.45, 7.0, 31.8], [0.84, 7.8, 30.8], [-1.41, 8.63, 29.84], [4.0, 0.83, 28.83], [-0.3, 7.42, 27.83], [4.05, 2.45, 26.9], [2.86, 0.43, 25.91], [3.15, 8.63, 36.65], [8.54, 0.81, 35.69], [4.28, 7.4, 34.8], [-2.57, 8.22, 33.8], [7.41, 0.41, 32.78], [3.13, 7.0, 31.8], [5.42, 7.81, 30.82], [3.17, 8.63, 29.85], [8.57, 0.82, 28.83], [4.27, 7.3, 27.88], [-0.51, 2.44, 26.92], [7.44, 0.35, 26.24]], "relaxed_positions_A": [[0.86, 4.26, 6.55], [4.31, 0.22, 6.74], [3.83, 2.34, 6.61], [6.65, 5.92, 6.77], [1.54, 2.23, 6.92], [4.61, 6.53, 6.94], [2.45, 6.98, 6.81], [-0.66, 1.96, 7.12], [-1.24, 4.17, 7.09], [2.27, 0.02, 7.16], [1.72, 5.35, 8.26], [5.25, 7.83, 8.49], [5.25, 0.82, 8.56], [4.04, 5.23, 8.53], [4.41, 3.0, 8.65], [-1.72, 7.27, 8.57], [6.6, 3.38, 8.79], [2.09, 3.11, 8.83], [-0.47, 5.4, 8.79], [7.48, 1.26, 8.89], [-0.73, 8.54, 10.2], [4.38, 6.63, 10.32], [2.06, 6.44, 10.28], [-0.46, 2.31, 10.47], [-1.51, 4.33, 10.54], [4.58, 0.0, 10.56], [6.59, 6.34, 10.61], [4.05, 2.21, 10.77], [1.74, 2.03, 10.77], [6.85, 0.08, 10.87], [-1.33, 7.42, 12.16], [6.58, 3.24, 12.24], [4.05, 5.59, 12.25], [-0.47, 5.26, 12.32], [1.73, 5.68, 12.41], [7.84, 1.36, 12.41], [2.06, 3.47, 12.49], [0.86, 7.84, 12.56], [0.86, 0.81, 12.57], [4.38, 3.38, 12.65], [3.92, 8.64, 13.96], [7.44, 4.46, 14.04], [-2.33, 6.71, 14.04], [3.78, 1.84, 14.2], [4.58, 6.48, 14.28], [1.53, 2.16, 14.28], [-0.73, 2.48, 14.36], [2.33, 6.25, 14.52], [1.73, 8.5, 14.52], [5.25, 4.33, 14.6], [7.84, 0.94, 15.91], [2.19, 3.52, 15.99], [-0.86, 5.12, 15.99], [0.99, 0.85, 16.07], [-1.73, 7.28, 16.15], [4.38, 2.96, 16.15], [0.47, 7.7, 16.23], [5.12, 7.38, 16.3], [5.64, 1.08, 16.31], [1.33, 5.54, 16.39], [5.38, 4.23, 17.7], [1.33, 2.3, 17.78], [8.17, 2.12, 17.78], [2.58, 6.62, 17.94], [4.58, 0.0, 18.02], [-1.53, 4.32, 18.02], [3.53, 2.02, 18.1], [-2.06, 6.52, 18.26], [4.78, 6.34, 18.26], [0.73, 4.41, 18.34], [4.74, 3.11, 19.66], [0.46, 7.55, 19.71], [1.0, 1.28, 19.77], [5.64, 0.96, 19.77], [7.82, 1.35, 19.87], [1.73, 5.69, 19.9], [5.16, 7.79, 19.93], [6.97, 3.56, 20.1], [3.9, 5.14, 19.98], [-1.72, 7.71, 20.16], [0.81, 4.42, 21.62], [4.37, 0.16, 21.48], [3.65, 2.37, 21.46], [-2.16, 6.17, 21.79], [1.5, 2.18, 21.79], [4.64, 6.47, 21.74], [2.4, 6.86, 21.8], [8.43, 2.02, 21.94], [-1.36, 4.16, 22.04], [2.18, 0.04, 22.16], [1.98, 5.34, 23.36], [5.41, 7.96, 23.14], [5.41, 1.01, 23.12], [4.04, 4.86, 23.01], [4.35, 2.86, 23.68], [-1.75, 7.41, 23.68], [6.63, 3.41, 23.94], [1.94, 3.08, 23.92], [0.0, 5.99, 24.45], [7.41, 1.1, 23.63], [-0.4, 5.67, 36.66], [1.94, 6.5, 35.7], [0.72, 4.45, 34.81], [3.05, 5.27, 33.81], [0.81, 6.1, 32.79], [-0.42, 4.04, 31.81], [1.89, 4.85, 30.81], [-0.36, 5.68, 29.82], [1.96, 6.49, 28.82], [0.72, 4.42, 27.71], [2.09, 8.17, 26.94], [0.85, 6.22, 25.93], [4.18, 5.67, 36.66], [6.52, 6.5, 35.7], [5.31, 4.45, 34.81], [-1.54, 5.27, 33.81], [5.39, 6.1, 32.79], [4.16, 4.04, 31.81], [6.48, 4.85, 30.82], [4.22, 5.67, 29.83], [6.55, 6.49, 28.84], [5.31, 4.43, 27.74], [-2.5, 8.16, 26.93], [5.4, 6.14, 25.95], [0.62, 2.79, 36.66], [2.95, 3.62, 35.7], [1.74, 1.57, 34.81], [4.07, 2.39, 33.81], [1.83, 3.22, 32.79], [0.6, 1.16, 31.81], [2.91, 1.98, 30.81], [0.66, 2.81, 29.83], [2.98, 3.63, 28.8], [1.75, 1.58, 27.77], [3.06, 5.28, 26.83], [1.91, 3.13, 25.68], [5.2, 2.79, 36.66], [7.54, 3.62, 35.7], [6.33, 1.57, 34.81], [-0.52, 2.39, 33.81], [6.41, 3.22, 32.79], [5.18, 1.16, 31.81], [7.5, 1.98, 30.81], [5.24, 2.81, 29.83], [7.58, 3.62, 28.81], [6.3, 1.64, 27.79], [-1.53, 5.3, 26.92], [6.61, 3.31, 25.7], [-1.42, 8.55, 36.66], [3.97, 0.74, 35.7], [-0.3, 7.33, 34.81], [2.03, 8.15, 33.81], [2.84, 0.34, 32.79], [-1.44, 6.92, 31.81], [0.87, 7.74, 30.82], [-1.38, 8.56, 29.84], [4.01, 0.76, 28.84], [-0.29, 7.35, 27.81], [4.09, 2.4, 26.87], [2.94, 0.39, 25.92], [3.17, 8.55, 36.66], [8.56, 0.74, 35.7], [4.29, 7.33, 34.81], [-2.56, 8.15, 33.81], [7.43, 0.34, 32.79], [3.15, 6.92, 31.81], [5.46, 7.74, 30.82], [3.2, 8.56, 29.85], [8.59, 0.76, 28.85], [4.28, 7.26, 27.88], [-0.48, 2.37, 26.88], [7.48, 0.28, 26.22]], "largest_force_eV_per_A": 0.057}, "run_times": ["structure search with the learned potential PET-MAD and D3 (172 atoms): 645 s on 16 vCPUs (AMD EPYC).", "r²SCAN+rVV10 potentials and edges of a bulk crystal in our DFT code (40 atoms): 9 s on 16 vCPUs (AMD EPYC).", "HSE06 band edges of a bulk crystal in our DFT code (40 atoms): 12 s on 60 vCPUs (AMD EPYC).", "r²SCAN+rVV10 relaxation of a slab in our DFT code, 5 runs (72 to 172 atoms): 45 to 597 s each on 16 vCPUs (AMD EPYC, Intel Xeon).", "r²SCAN+rVV10 single point of a slab in our DFT code, 5 runs (72 to 172 atoms): 37 to 438 s each on 16 vCPUs (AMD EPYC, Intel Xeon)."]}